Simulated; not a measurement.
{"formula": "RbAtBr2", "space_group": "R-3m", "property": "Bader charges", "method": {"name": "r²SCAN+rVV10, with Bader's analysis of the density", "program": "our DFT code", "known_error": "In our tests on over 100 crystals, our DFT code's and VASP's mean charges of an element differed by 0.01 e in the median, and by about 0.3 e at most, in perchlorates, where our DFT code's match a calculation with all the electrons."}, "notes": ["A Bader charge is not an oxidation state: in a salt it's usually smaller, and in an alloy it also counts how the atoms share the space.", "Our own script averages the atoms' charges, and gives any maximum of the density on a bond between two like atoms of a non-metal or metalloid to those atoms.", "The values leave out spin–orbit coupling.", "The remaining notes are on the crystal's structure and ground state.", "Nearly all the compounds of At from which the hull is built are copies of like elements' compounds, so a missing competing phase is likelier than usual.", "Spin–orbit coupling, left out unless a result names it, is strong in At. In our r²SCAN tests it raised four astatides' formation energies by 0.2 eV per At atom, lowered KAtF₄'s by as much, and narrowed the astatides' gaps by up to 0.9 eV.", "The gap of a halide in r²SCAN+rVV10 is typically 25 to 35% too narrow, by our tests.", "With spin–orbit coupling a gap in r²SCAN+rVV10 is usually too narrow, so it needn't be nearer the real one than the gap without."], "structure": {"cell": {"a": 5.377, "c": 25.15}, "sites": [["Rb", "3a", 0, 0, 0], ["At", "3b", 0, 0, 0.5], ["Br", "6c", 0, 0, 0.3891]], "relaxed_in": "r²SCAN+rVV10", "starting_structure": "a guess, made by putting other elements into another crystal's structure, with its cell estimated from like compounds, by learned potentials and a fit to DFT's volumes"}, "values": {"mean_charges_e": {"Rb": 0.86, "At": 0.28, "Br": -0.57}, "mean_basin_volumes_Å3": {"Rb": 29.0, "At": 53.9, "Br": 42.1}}, "ground_state": {"method": "r²SCAN+rVV10", "program": "our DFT code", "energy_above_hull_meV_per_atom": 63, "magnetic_order": "none"}, "notes_on_the_results": {"notes": ["The basins leave out 20% of the cell, where the density is under 0.001 electrons per bohr³."]}, "run_times": {"this_property": ["Our DFT code, r²SCAN+rVV10 single point with Bader charges (4 atoms, 196 k-points): 15 s on 4 vCPUs (Intel Xeon)."]}}